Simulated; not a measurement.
{"formula": "NbP2O7", "space_group": "P2_1", "property": "orbital make-up of the electronic states", "method": {"name": "r²SCAN, with Löwdin's projections of the states", "program": "our DFT code", "known_error": "In our tests on 61 crystals, our DFT code and VASP agreed within 0.05 eV on a centre and 1 point on a share nine times in ten, but another choice of orbitals often changes a share by 10 to 60% of itself, and typically moves a centre by 0.1 eV, or by 0.3 for an early metal's d and 0.7 for a metal's p."}, "notes": ["Our DFT code projects the states on free atoms' orbitals, made orthogonal by Löwdin's method, and our own script averages over energy, so counts and shares are approximate.", "A shell's centre is the mean energy of the middle 80% of its filled states, over all its element's atoms, and its marks are the means around their 10% and 90% points. Its count includes its share of the bonds, so a formally empty shell has one too.", "Energies are from the valence-band top, and states are counted down to −12 eV. A shell may have gaps between its marks, so its centre is a mean and needn't be a level. Weight in a distant band can pull a mark far out, and the centre too.", "The shares of the highest filled and the lowest empty state are means over any states that are degenerate with them. Those within 0.3 eV can differ, since a flatter band nearby can outweigh that state.", "The rest of the states lies in shells that aren't named, such as most elements' outer s, or in no orbital, as between the atoms. Most metals' empty p shells aren't projected on, so their neighbours' counts and shares take in part of that weight.", "The remaining notes are on the crystal's structure and ground state.", "r²SCAN can choose the wrong magnetic order, or give one to a crystal that really has none."], "caution": "Some of these results are doubtful; see the notes after them.", "structure": {"cell": {"a": 5.024, "b": 8.352, "c": 7.019, "beta": 106.59}, "sites": [["Nb", "2a", 0.2066, 0, 0.2244], ["P", "2a", 0.2398, 0.7291, 0.6016], ["P", "2a", 0.3948, 0.3168, 0.014], ["O", "2a", 0.0034, 0.1695, 0.3268], ["O", "2a", 0.1682, 0.4415, 0.9747], ["O", "2a", 0.1368, 0.8268, 0.415], ["O", "2a", 0.2848, 0.1478, 0.011], ["O", "2a", 0.4115, 0.8525, 0.7662], ["O", "2a", 0.4204, 0.8346, 0.1242], ["O", "2a", 0.4284, 0.5913, 0.5847]], "relaxed_in": "r²SCAN", "starting_structure": "a guess, made by putting other elements into another crystal's structure, and relaxing or resizing it with learned potentials"}, "values": {"filled_shells": {"Nb 4d": {"electrons_per_atom": 2.7, "centre_eV": -5.38, "lower_mark_eV": -10.0, "upper_mark_eV": -0.1}, "P 3p": {"electrons_per_atom": 1.0, "centre_eV": -8.43, "lower_mark_eV": -10.1, "upper_mark_eV": -5.4}, "O 2p": {"electrons_per_atom": 4.8, "centre_eV": -6.17, "lower_mark_eV": -9.4, "upper_mark_eV": -4.0}}, "shares_within_0.3_eV_of_the_valence_band_top_percent": {"Nb 4d": 75, "O 2p": 17, "P 3p": 2, "the rest": 6}, "shares_within_0.3_eV_of_the_conduction_band_bottom_percent": {"Nb 4d": 75, "O 2p": 15, "P 3p": 4, "the rest": 6}, "shares_of_the_highest_filled_state_percent": {"Nb 4d": 75, "O 2p": 20, "P 3p": 1, "the rest": 4}, "shares_of_the_lowest_empty_state_percent": {"Nb 4d": 76, "O 2p": 13, "P 3p": 5, "the rest": 6}, "other_spins_edge_below_the_valence_band_top_eV": 3.57, "other_spins_edge_above_the_conduction_band_bottom_eV": 0.51, "top_and_bottom_have_opposite_spins": false}, "ground_state": {"method": "r²SCAN", "program": "our DFT code", "energy_above_hull_meV_per_atom": 16, "magnetic_order": "ferromagnetic", "kind_of_order_is_decided_in_this_method": false}, "notes_on_the_results": {"notes": ["What a shell has below the lowest energy that is counted, as in the 2s bands of N, O and F, is left out, so its count can be short. That limit may run through a band here, so the marks and centres of P 3p may depend on it.", "The remaining notes are on the crystal's structure and ground state.", "The magnetic order is undecided, since the lowest states are too close to rank with confidence.", "The gap depends on the order: in r²SCAN and on the same k-points, another state, with opposed spins and no net moment, has a gap that is 0.11 eV wider.", "Without a U, the gap in r²SCAN of a compound with moments on an open d shell can be several times too narrow."]}, "run_times": {"this_property": ["Our DFT code, r²SCAN single point with density of states (20 atoms, 120 k-points, 756-point k-mesh for the density of states, spin-polarised): 2.6 min on 16 vCPUs (AMD EPYC)."]}}